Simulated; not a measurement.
{"property": "how strain changes a point defect's energies", "host": "monoclinic ZrO2", "formula": "ZrO2", "defect": "Ti on a site of Zr paired with an interstitial F", "symbol": "Ti_Zr–F_i", "method": "Plane-wave PAW DFT, in a supercell of 144 sites with one k-point away from Γ, Gaussian smearing of 0.01 eV and no symmetry, at 0 K and without vibrations, dispersion or spin–orbit coupling. Each charge starts from its own lowest site, structure and spin, which a search of many sites, rebonded shapes and random moves had found in r²SCAN and HSE06, without strain and with an older build. HSE06 relaxed the atoms to 0.005 eV/Å without strain, and to 0.01 at each strain of the series. DD-r²SCAN and r²SCAN each moved the atoms again, without strain. Each method has its own lattice and elastic constants, and its cutoff's middle is 510 eV in HSE06, 570 eV in DD-r²SCAN and 570 eV in r²SCAN. DD-r²SCAN is a dielectric-dependent global hybrid on r²SCAN, whose 20.6% of exact exchange is the inverse of r²SCAN's optical permittivity. Each relaxed cell was searched for lower electronic states, with an open shell's net spin held. A strained one starts from the unstrained structure and magnetic order, so another form may come lower under strain. Dipoles come from the stress less the perfect supercell's, averaged over the defect's own symmetry. Charged formation energies have Kumagai and Oba's correction, with r²SCAN's static permittivity and its slope in the strain. Their dipoles take the band edge's own slope, in place of the program's estimated offset.", "known_error": "Against measurements, and as a share of their mean size, HSE06 missed the volumes of 12 dopants in Si, Ge, GaAs and diamond by 20% on average, the pressure shifts of 16 levels in Si, Ge, GaAs and InP by 19%, and the traceless dipoles of 6 defects in Si and diamond by 26%, with every clear sign right. Most of those levels' shifts are largely the band's own. No other host was checked, and so no oxide or nitride.", "definitions": "Strain and stress are positive in tension. The conventional cell's a lies along x and its b in the plane of x and y, and tensors are listed as xx, yy, zz, yz, xz and xy. The elastic dipole is minus the formation energy's slope in the strain, with the atoms' chemical potentials fixed. The relaxation volume is that energy's slope in the pressure, where 1 Å³ is 6.24 meV/GPa. It's the crystal's change of volume at a fixed number of sites. An atom's listed neighbours are only its nearest, and may leave out bonds that are over about a tenth longer. A charged defect's values depend on where its electrons go, and have the Fermi level tied to the valence band's top unless they name the conduction band. Where a strain splits either edge, dipoles and slopes take its mean, while the series takes the highest valence state and the lowest conduction one. Under biaxial strain the crystal is a film on the named plane with a free face, and under uniaxial stress a bar along the named direction with free sides, both by linear elasticity. The values hold only for the printed form and its copies under the host's symmetry. Any form on an unlike site or along an unlike bond wasn't strained, though it can lie close in energy and have slopes of the other sign.", "notes": ["By the search it can also take the charge 0 and +1, at which it wasn't strained.", "All the methods share a supercell and k-point that needn't have the host's symmetry. Where an unpaired electron has nearly equal orbitals to choose from, that can pick one or turn the dipole."], "host_crystal": {"space_group": "P2_1/c", "a_b_c_Å": {"HSE06": [5.15, 5.197, 5.323], "DD-r²SCAN": [5.135, 5.199, 5.305], "r²SCAN": [5.153, 5.225, 5.33]}, "β_in_HSE06_degrees": 99.6, "volume_per_atom_Å3": {"HSE06": 11.71, "DD-r²SCAN": 11.65, "r²SCAN": 11.8}, "bulk_modulus_GPa": {"HSE06": 203, "DD-r²SCAN": 185, "r²SCAN": 176}, "elastic_constants_in_HSE06_GPa": {"C11": 344, "C12": 177, "C13": 107, "C15": 45, "C22": 393, "C23": 170, "C25": -6, "C33": 293, "C35": 1, "C44": 87, "C46": -10, "C55": 92, "C66": 130}, "band_gap_eV": {"HSE06": 5.3, "DD-r²SCAN": 6.02, "r²SCAN": 4.15}, "gap_under_pressure_meV_per_GPa": {"HSE06": -3.6, "DD-r²SCAN": 1.9, "r²SCAN": 0.8}, "dipole_to_add_per_unit_charge_for_the_conduction_band_in_HSE06_eV": [0.1, 3.7, -3.5, 0.0, -2.1, 0.0]}, "states": [{"charge": -1, "net_spin_μB": 0, "structure_in_HSE06": {"point_group_within_0.1_Å": "1", "in_words": "One Ti has 6 O at 1.83 to 2.19 Å, and lies 0.25 Å from a site of Zr, which in the perfect crystal has 7 neighbours at a mean 2.15 Å. One F lies between the sites, with 3 Zr at 2.20 to 2.36 Å and 6 O at 2.28 to 2.63 Å. One O has 1 Ti at 1.95 Å, 2 Zr at 2.09 to 2.11 Å and 1 F at 2.28 Å, and lies 0.67 Å from a site of O, which in the perfect crystal has 3 neighbours at a mean 2.08 Å. The host's other largest moves are O by 0.39 Å.", "nearest_atoms_Å": ["Ti 0.30 0.21 1.63", "O -0.55 -0.69 0.13", "F 0.22 0.43 -1.71", "O -0.83 -0.93 2.50", "O -1.11 1.45 1.25", "O 1.89 -0.61 0.63", "Zr 0.82 -1.70 -1.09", "Zr -1.85 0.79 -0.63", "Zr 1.26 0.40 -3.64", "O 1.09 1.80 2.92", "O 1.53 -0.68 3.20", "O 0.27 -1.37 -3.19", "O 2.07 1.92 -2.33", "O -0.96 2.52 -1.29", "O 2.50 -0.68 -2.02", "O -0.41 1.53 -4.01"]}, "Bader_charges_and_volumes_in_HSE06": "Ti +2.40 e and 7.3 Å³; F -0.81 e and 10.1 Å³; O -1.26 e and 11.4 Å³; the perfect host's O -1.36 e and 12.7 Å³; the perfect host's Zr +2.73 e and 9.8 Å³", "elastic_dipole_eV": {"HSE06": [-6.0, -3.3, -3.0, -1.4, 0.4], "DD-r²SCAN": [-5.9, -5.8, -0.7, -1.3], "r²SCAN": [-5.0, -5.1, -0.1, 0.4]}, "relaxation_volume_Å3": {"HSE06": -3.4, "DD-r²SCAN": -2.7, "r²SCAN": -2.2}, "relaxation_volume_with_the_Fermi_level_at_the_conduction_band_Å3": {"HSE06": -2.9, "DD-r²SCAN": -3.0, "r²SCAN": -2.3}, "slopes_of_the_formation_energy": {"meV_per_%_of_biaxial_strain": {"(0 0 1)": {"HSE06": 66, "DD-r²SCAN": 110, "r²SCAN": 101}}, "meV_per_%_of_strain_under_uniaxial_stress": {"[1 0 0]": {"HSE06": 45, "DD-r²SCAN": 36, "r²SCAN": 30}}}}, {"charge": -2, "net_spin_μB": 1, "structure_in_HSE06": {"point_group_within_0.04_Å": "1", "in_words": "One Ti has 7 O at 1.97 to 2.41 Å, and lies on a site of Zr, which in the perfect crystal has 7 neighbours at a mean 2.15 Å. One F lies between the sites, with 3 Zr at 2.21 to 2.38 Å and 6 O at 2.30 to 2.66 Å. One O has 2 Zr at 2.04 to 2.07 Å, 1 Ti at 2.13 Å and 1 F at 2.30 Å, and lies 0.72 Å from a site of O, which in the perfect crystal has 3 neighbours at a mean 2.08 Å. The host's other largest moves are O by 0.35 Å. The largest moments, in μB, are 0.87 on Ti.", "nearest_atoms_Å": ["Ti 0.37 0.31 1.61", "O -0.65 -0.79 0.09", "F 0.25 0.43 -1.64", "O -1.17 1.48 1.24", "O -0.82 -1.01 2.51", "Zr 0.77 -1.71 -1.05", "Zr -1.86 0.74 -0.60", "O 1.93 -0.68 0.59", "Zr 1.26 0.37 -3.62", "O 1.09 1.85 2.99", "O 1.60 -0.71 3.24", "O 2.06 1.91 -2.31", "O 0.23 -1.37 -3.15", "O 1.56 1.97 0.33", "O -0.97 2.49 -1.28", "O 2.49 -0.70 -2.03", "O -0.42 1.50 -3.98"]}, "Bader_charges_and_volumes_in_HSE06": "Ti +2.08 e and 8.5 Å³; F -0.82 e and 10.0 Å³; O -1.30 e and 11.6 Å³", "relaxation_volume_Å3": {"HSE06": -0.7, "DD-r²SCAN": 1.5, "r²SCAN": 1.4}, "relaxation_volume_with_the_Fermi_level_at_the_conduction_band_Å3": {"HSE06": 0.5, "DD-r²SCAN": 0.9, "r²SCAN": 1.1}, "slopes_of_the_formation_energy": {"meV_per_%_of_biaxial_strain": {"(0 0 1)": {"HSE06": -29, "DD-r²SCAN": 18, "r²SCAN": 19}}, "meV_per_%_of_strain_under_uniaxial_stress": {"[1 0 0]": {"HSE06": -14, "DD-r²SCAN": -32, "r²SCAN": -29}}}}], "levels": [{"transition": "(-1/-2)", "above_the_valence_band_eV": {"HSE06": 3.92, "DD-r²SCAN": 4.22, "r²SCAN": 3.47}, "growth_of_its_distance_from_the_valence_band_meV_per_GPa": {"HSE06": 17, "DD-r²SCAN": 27, "r²SCAN": 22}, "growth_of_its_distance_from_the_conduction_band_meV_per_GPa": {"HSE06": -21, "DD-r²SCAN": -25, "r²SCAN": -22}}], "agreement_of_the_methods": "Each of the defect's volumes and slopes has 3 methods. Of the 10 that aren't close to zero, they differ on the sign of 2 (the volume of the charge -2 and the biaxial slope for the charge -2 on (0 0 1)), and their range is a median 38% of the largest size. They agree on the order of the charges' volumes. With r²SCAN in a supercell of 288 sites with its own shape and k-point, the relaxation volume of the charge -1 is -2.0 Å³ against -2.2, which differs by 2% of the host's volume per atom. Its dipole's components change by up to 0.4 eV and its principal values by 0.4, of at most 6.5. With r²SCAN in a supercell of 288 sites with its own shape and k-point, the relaxation volume of the charge -2 is 1.5 Å³ against 1.4, which differs by 1% of the host's volume per atom. Its dipole's components change by up to 0.5 eV and its principal values by 0.5, of at most 4.1.", "series_in_HSE06": {"hydrostatic_pressure": {"volume_change_%": [-1.5, 0.0, 1.5], "pressure_GPa": [2.91, 0.0, -3.05], "band_gap_eV": [5.294, 5.296, 5.311], "charge_-1": {"change_in_formation_energy_meV": [-54, 0, 67], "mean_distance_from_Ti_to_its_4_nearest_O_Å": [1.936, 1.936, 1.936], "mean_distance_from_F_to_its_3_nearest_Zr_Å": [2.271, 2.284, 2.298]}, "charge_-2": {"change_in_formation_energy_meV": [12, 0, 25], "mean_distance_from_Ti_to_its_5_nearest_O_Å": [2.073, 2.08, 2.087], "mean_distance_from_F_to_its_3_nearest_Zr_Å": [2.275, 2.289, 2.306]}, "(-1/-2)_above_the_valence_band_eV": [3.988, 3.921, 3.879]}, "biaxial_strain_on_(0 0 1)": {"strain_%": [-2.0, -1.0, 0.0, 1.0, 2.0], "stress_GPa": [-8.19, -4.09, 0.0, 3.97, 7.74], "volume_change_per_unit_strain": 1.05, "band_gap_eV": [5.553, 5.396, 5.296, 5.226, 5.17], "rise_of_the_valence_top_beyond_its_mean_slope_meV": [-42, -12, 0, -10, -36], "charge_-1": {"change_in_formation_energy_meV": [-103, -62, 0, 61, 101], "mean_distance_from_Ti_to_its_4_nearest_O_Å": [1.934, 1.935, 1.936, 1.935, 1.932], "mean_distance_from_F_to_its_3_nearest_Zr_Å": [2.258, 2.269, 2.284, 2.306, 2.344]}, "charge_-2": {"change_in_formation_energy_meV": [117, 40, 0, -22, -50], "mean_distance_from_Ti_to_its_5_nearest_O_Å": [2.061, 2.071, 2.08, 2.09, 2.101], "mean_distance_from_F_to_its_3_nearest_Zr_Å": [2.266, 2.274, 2.289, 2.314, 2.37]}, "(-1/-2)_above_the_valence_band_eV": [4.141, 4.023, 3.921, 3.838, 3.77]}, "uniaxial_stress_along_[1 0 0]": {"strain_%": [-1.0, 0.0, 1.0], "stress_GPa": [-2.3, 0.0, 2.43], "volume_change_per_unit_strain": 0.47, "band_gap_eV": [5.296, 5.296, 5.285], "charge_-1": {"change_in_formation_energy_meV": [-43, 0, 45], "mean_distance_from_Ti_to_its_4_nearest_O_Å": [1.935, 1.936, 1.937], "mean_distance_from_F_to_its_3_nearest_Zr_Å": [2.272, 2.284, 2.303]}, "charge_-2": {"change_in_formation_energy_meV": [16, 0, -12], "mean_distance_from_Ti_to_its_5_nearest_O_Å": [2.077, 2.08, 2.085], "mean_distance_from_F_to_its_3_nearest_Zr_Å": [2.275, 2.289, 2.312]}, "(-1/-2)_above_the_valence_band_eV": [3.98, 3.921, 3.863]}}, "run_times": ["HSE06 relaxation and search for lower states of the perfect supercell, in the DFT code (144 atoms): 37 s on one H200.", "HSE06 relaxation and search for lower states, in the DFT code, 2 runs (145 atoms): 36 to 50 s each on one H100.", "HSE06 relaxations and searches for lower states under strain of the perfect supercell, in the DFT code, 2 runs (144 atoms): 54 to 107 s each on one H100.", "HSE06 relaxations and searches for lower states under strain of the perfect supercell, in the DFT code (144 atoms): 51 s on one H200.", "HSE06 relaxations and searches for lower states under strain, in the DFT code, 2 runs (145 atoms): 239 to 349 s each on one H100.", "DD-r²SCAN relaxation and search for lower states of the perfect supercell, in the DFT code (144 atoms): 49 s on one H200.", "DD-r²SCAN relaxation and search for lower states, in the DFT code, 2 runs (145 atoms): 45 to 88 s each on one H100.", "r²SCAN relaxation and search for lower states of the perfect supercell, in the DFT code (144 atoms): 147 s on 8 vCPUs (AMD EPYC).", "r²SCAN relaxation and search for lower states, in the DFT code, 2 runs (145 atoms): 249 to 1,060 s each on 8 vCPUs (AMD EPYC 9755, Intel Xeon).", "r²SCAN relaxation and search for lower states of the perfect supercell, in the DFT code (288 atoms): 646 s on 32 vCPUs (Intel Xeon).", "r²SCAN relaxation and search for lower states, in the DFT code, 2 runs (289 atoms): 432 to 543 s each on 32 vCPUs (AMD EPYC, AMD EPYC 9755)."]}